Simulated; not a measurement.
{"property": "migration barrier, by several methods", "host": "GaP", "host_structure": "zinc-blende", "defect": "interstitial Al", "charge": 1, "unpaired_electrons": 0, "definition": "The highest point of the lowest path that was found on which the guest can travel without end in at least one direction, counted from the defect's lowest form (a form is a relaxed local minimum), at a fixed charge and spin. As for diffusion in equilibrium, the path needn't pass through that form, though a guest that starts there has to get out of it first. The guest may take a host atom's site while that atom stays beside it (within 3.3 Å for the lowest form, unless the path has a lower one, and about 4.7 Å on the way, or 0.3 Å more in the larger cell). It leaves out the energy to form the defect, and any trapping at others. That path is r²SCAN's, for travel in all three dimensions. A rough first look in r²SCAN tried the charges +3 and +1. This one was taken as the lowest of those over part of the gap. It needn't be the stable one at a given Fermi level.", "in_every_method": "The structures are r²SCAN's, in fixed supercells on the host's r²SCAN lattice, and the other methods' values are at those. A method shares the doubts of those that it builds on. There is no zero-point, thermal or spin–orbit term, and the two functionals have no added dispersion term. The values are for supercells with no spin polarisation, and a state with opposite moments on two parts of the defect can be lower. A charged cell has a uniform background, and no correction, which would nearly cancel in a barrier.", "check_against_measurements": "The measured barriers were of guests and vacancies, mostly in silicon, all under 2.1 eV, and none of a halogen. RPA+ and CCSD(T) came no nearer than r²SCAN. The search can miss a lower form or path, which no later method would mend, and a measured barrier can include trapping or be along a harder direction.", "methods": [{"method": "r²SCAN", "program": "dft", "how": "Plane-wave PAW DFT, on the host's r²SCAN lattice, with the supercell fixed and all atoms free. Forms were relaxed from many starts and joined by climbing-image elastic bands, in r²SCAN at 420 eV, in 64 sites with 2×2×2 k-points. The search then went on from its low forms and hops in 216 sites with one mean-value k-point. In all it took 91 relaxations and 51 bands in r²SCAN. r²SCAN's barrier is from single points on the deciding structures, at 520 eV with 2×2×2 k-points. Those runs were made earlier, and aren't among the times below.", "known_error": "It missed 20 measured barriers in covalent semiconductors by 0.11 eV on average (at worst 0.75 too low).", "barrier_eV": 1.33}, {"method": "HSE06", "program": "dft", "how": "r²SCAN's value, plus the change from r²SCAN to HSE06 in self-consistent single points, in 64 sites at 520 eV with 2×2×2 k-points.", "known_error": "It missed 20 measured barriers in covalent semiconductors by 0.14 eV on average (at worst 0.76 too low).", "barrier_eV": 1.32}, {"method": "RPA+ on r²SCAN's orbitals", "program": "dft", "how": "r²SCAN's value, plus the change from r²SCAN to exact exchange with random-phase correlation and a local short-range correction, evaluated once on r²SCAN's orbitals. That is for the whole cell of 64 sites at 500 eV, without the cores' correlation, at the one k-point (½, ½, 0).", "known_error": "It missed 19 measured barriers in covalent semiconductors by 0.11 eV on average (at worst 0.78 too low). Another k-point moved its change by up to 0.24 eV in a test with a small gap, and by 0.03 or less in four others.", "barrier_eV": 1.33, "each_run_with_its_scf": ["15.8 minutes on 32 vCPUs, with 18 GiB", "14.7 minutes on 32 vCPUs, with 18 GiB"]}, {"method": "RPA+ on HSE06's orbitals", "program": "dft", "how": "HSE06's value, plus the change from HSE06 to exact exchange with random-phase correlation and a local short-range correction, evaluated once on HSE06's orbitals. That is for the whole cell of 64 sites at 500 eV, without the cores' correlation, at the one k-point (½, ½, 0).", "known_error": "It missed 20 measured barriers in covalent semiconductors by 0.11 eV on average (at worst 0.77 too low). Other k-points moved its change by up to 0.05 eV in five hops in Si and Ge.", "barrier_eV": 1.33, "each_run_with_its_scf": ["16.9 minutes on 32 vCPUs, with 23 GiB", "18.1 minutes on 32 vCPUs, with 23 GiB"]}, {"method": "CCSD(T) embedded in RPA+", "program": "dft", "how": "The value in RPA+ on HSE06's orbitals, plus the change when coupled cluster with singles, doubles and perturbative triples replaces it for a region around the defect, in the same cell and at the same k-point. It keeps about 8 to 11 virtual natural orbitals for each occupied one, with an MP2 correction for more. The rest of the crystal stays in RPA+.", "known_error": "It missed 20 measured barriers in covalent semiconductors by 0.11 eV on average (at worst 0.73 too low). A larger region or more virtual orbitals moved it by up to 0.03 eV in five simple closed-shell hops.", "why_null": "It wasn't run, since a region of whole shells, with all the nearest neighbours of the atoms that change, would have over about 48 occupied orbitals, the limit that was set for these machines' memory.", "barrier_eV": null}], "structures": {"about": "r²SCAN's places in the smaller cell, in Å, of the atoms near the change, at the minimum and then at the saddle, where like atoms are paired by nearness. The saddle needn't lie beside the minimum, so the arrows needn't show a single hop, and an atom's periodic image may be nearer to the guest than the place that is shown.", "unit_cell_ang": [[5.451, 0.0, 0.0], [0.0, 5.451, 0.0], [0.0, 0.0, 5.451]], "supercell_ang": [[0.0, 0.0, 10.902], [10.902, 0.0, 0.0], [0.0, 10.902, 0.0]], "atoms": ["Al 0.00 0.00 0.00 → -0.88 -0.81 0.80", "Ga -1.46 1.47 -1.48 → 0.47 0.55 -0.55", "P 1.38 1.41 -1.41 → 1.74 1.82 -1.82", "P 1.35 -1.35 1.34 → 1.33 -1.41 1.40", "P -1.41 -1.37 -1.41 → -1.48 -1.41 -1.41", "P -1.41 1.41 1.37 → -1.49 1.41 1.40", "Ga 0.13 2.88 -2.89 → -0.07 2.88 -2.89", "Ga -2.88 2.87 0.12 → -2.79 2.75 -0.06", "Ga -2.88 -0.12 -2.88 → -2.79 0.05 -2.76", "P -1.40 1.39 -4.15 → -1.40 1.40 -4.12", "P -1.40 4.14 -1.40 → -1.40 4.12 -1.40", "P -4.15 1.39 -1.40 → -4.14 1.40 -1.40", "Ga -2.78 -2.71 -0.03 → -2.86 -2.78 -0.07", "Ga -0.04 -2.69 2.69 → -0.01 -2.78 2.78", "Ga -2.78 0.03 2.71 → -2.86 0.07 2.78"]}, "run_times": ["r²SCAN single point, in the DFT code, 2 runs (65 atoms): 19 to 22 s each on 16 vCPUs (AMD EPYC).", "HSE06 single point, in the DFT code, 2 runs (65 atoms): 115 to 119 s each on 16 vCPUs (AMD EPYC).", "RPA+ single point on r²SCAN's orbitals, in the DFT code, 2 runs (65 atoms): 882 to 946 s each on 32 vCPUs (AMD EPYC).", "RPA+ single point on HSE06's orbitals, in the DFT code, 2 runs (65 atoms): 1,017 to 1,087 s each on 32 vCPUs (AMD EPYC)."]}